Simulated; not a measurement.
{"material": "R-3m Sb(0001) on P4₂/mnm GeO₂(100)", "family": "metals on semiconductors and insulators", "design": {"substrate": "GeO2", "film": "Sb", "fit": 1}, "method": "One abrupt interface between two stoichiometric slabs in vacuum, at 0 K, with the film strained to the substrate. Each crystal was relaxed beforehand in r²SCAN+rVV10 in VASP. The learned potential PET-MAD ranked its faces and endings, and with D3 chose the arrangement, and but for a ferromagnet set the film's thinning and inner displacements and each slab's far face, which DFT holds as they are. r²SCAN+rVV10 in our DFT code (PAW, 480 eV, dipole correction) relaxed up to 6 Å on each side of the interface, and the same atoms of each slab alone, for up to three pairs of endings. The values are those of the pair with the highest work of separation less what its two cuts cost in the potential. Band edges are those of the unstrained bulk crystals in HSE06, plus any spin–orbit shift from r²SCAN in VASP, lined up by the atoms' potentials in each slab's middle, and followed to the interface along any field there.", "check_against_measurements": {"summary": "The barriers were compared with published measurements on 249 pairs, whatever face was measured and with a pair's two barriers related by its measured gap, and were 0.45 eV off for electrons and 0.53 for holes (root mean square), with the largest misses on wide gaps. Their differences between two substrates under one metal beat predicting none, though for electrons only narrowly without the gaps of over 5 eV, but those between two metals on one substrate didn't: they were 0.44 eV off against 0.38, though 70% of those measured at 0.2 eV or more had the right sign. The works were compared with those of 62 pairs, mostly from liquid drops on ceramics or glass and then raised by 28% (the median by which the solid metals' calculated surface energies exceed their liquids' measured surface tensions), and were 0.76 J/m² too high on average, most of all on nitrides, SiC and diamond, and their differences were worse than predicting none (1.04 against 0.54 J/m²). The dipole is unchecked. Where two metals' barriers were calculated to differ by 0.65 eV or more, the measured difference was typically a third of that, so a ranking of metals is the calculation's, and may not hold in real contacts. The 25 electron barriers that were calculated at 0.6 eV or less, with 1.5 eV or more for holes, were 0.5 eV too low on average. About a fifth of the library was added after this comparison: most of its magnets, ordered alloys and semimetals, every crystal of over 24 atoms, and those with Pr, Nd or a noble gas. Eleven electron barriers with those metals, seven of them Cr's, were then 0.77 eV off, or 0.43 without Cr on BN, which was 2.2 eV too low. Three more were stopped unfinished.", "properties": {"electron barrier": {"bar": "missed, with an error in a change of substrate of 0.63 eV, against a bar of 0.40 and 1.31 for predicting no change", "least_change_taken_as_resolved": "0.65 eV"}, "hole barrier": {"bar": "missed, with an error in a change of substrate of 0.80 eV, against a bar of 0.40 and 1.71 for predicting no change", "least_change_taken_as_resolved": "0.8 eV"}}, "failed": {"a barrier's change between two metals on one substrate": "an error of 0.44 eV, against a bar of 0.40 and 0.38 for predicting no change", "work of separation": "an error in a change of 1.04 J/m², against a bar of 0.45 and 0.54 for predicting no change"}}, "known_limit": "Against measurements of liquid metals on crystals with a gap, this method's works of separation did worse than predicting no change. They are those of ideal, clean faces, and can be many times the measured ones, above all on diamond, SiC and nitrides.", "warnings": ["Nothing tests whether the two crystals would react, or whether this interface could be grown. Other faces, endings or oxygen contents can give very different values."], "caution": "Some of these results are doubtful; see the notes after them.", "substrate": {"formula": "GeO2", "space_group": "P4_2/mnm", "lattice_lengths_A": [4.4, 4.4, 2.875], "face": "(100)", "cells_in_the_ending": 1, "outer_planes_before_relaxing": "O, Ge at 0.9 Å, O at 1.7 Å, O at 2.2 Å", "hse06_gap_eV": 3.75, "spin_orbit_coupling_included": true, "bare_ionisation_energy_eV": 9.6, "bare_electron_affinity_eV": 5.85}, "film": {"formula": "Sb", "space_group": "R-3m", "lattice_lengths_A": [4.33, 4.33, 11.337], "face": "(0001)", "cells_in_the_ending": 1, "outer_planes_before_relaxing": "Sb, Sb at 1.5 Å", "bare_work_function_eV": 4.22}, "fit": "4 cells of Sb(0001) on 5 of GeO₂(100), with [1-210] along [010], in 63.2 Å² and 152 atoms; the film is strained by +1.6% and −4.2% in the plane and +1.9% along its normal", "values": {"electron_barrier_eV": -0.1, "hole_barrier_eV": 3.85, "work_of_separation_J_per_m2": 0.31, "shortest_distance_across_A": 2.98, "interface_dipole_eV": -1.53}, "standard_errors": {"electron_barrier_eV": 0.2, "hole_barrier_eV": 0.2}, "definitions": {"electron_barrier_eV": "The substrate's conduction edge less the Fermi level.", "hole_barrier_eV": "The Fermi level less the substrate's valence edge.", "work_of_separation_J_per_m2": "The energy to part the interface into two relaxed slabs, with the film still strained.", "shortest_distance_across_A": "The shortest distance between an atom of the substrate and one of the film.", "interface_dipole_eV": "How far joining raises the film's levels against the substrate's, from where a common vacuum level puts them.", "standard_errors": "Rough allowances for tied endings, a field in a slab or charge in r²SCAN's bands. They aren't statistical, and leave out the method's own error."}, "search": ["the learned potential PET-MAD, with D3's dispersion, relaxed 32 placings, and has a work of separation of 0.42 J/m² for this one", "GeO₂ ends, before relaxing and in one cell of its face, in O, Ge at 0.9 Å, O at 1.7 Å, O at 2.2 Å", "Sb ends, before relaxing and in one cell of its face, in Sb, Sb at 1.5 Å"], "other_endings": [], "bonding": "shortest distance across 2.98 Å (Sb–O, the film's atom first); contacts within 1.17 times their covalent radii and 0.7 Å of both atoms' shortest: none", "structure": {"cell_A": [[0.0, 4.4, 0.0], [-14.376, 0.0, 0.0], [0.0, 0.0, 48.0]], "symbols": "O Ge O O Ge O O Ge O O Ge O O Ge O O Ge O O Ge O O Ge O O Ge O O Ge O O Ge O O Ge O O Ge O O Ge O O Ge O O Ge O O Ge O O Ge O O Ge O O Ge O O Ge O O Ge O O Ge O O Ge O O Ge O O Ge O O Ge O O Ge O O Ge O O Ge O O Ge O O Ge O O Ge O O Ge O O Ge O O Ge O O Ge O O Ge O O Ge O O Ge O Sb Sb Sb Sb Sb Sb Sb Sb Sb Sb Sb Sb Sb Sb Sb Sb Sb Sb Sb Sb Sb Sb Sb Sb Sb Sb Sb Sb Sb Sb Sb Sb", "substrate_atoms": 120, "positions_from_the_learned_potential_A": [[-11.5, 1.6, 7.33], [-10.06, 2.12, 8.3], [-11.5, 3.2, 9.07], [-10.06, 0.92, 9.68], [-11.5, 0.0, 10.5], [-10.06, 3.54, 11.34], [-11.5, 1.34, 11.85], [-10.06, 2.2, 12.7], [-11.5, 3.06, 13.55], [-10.06, 0.86, 14.04], [-11.5, 0.0, 14.9], [-10.06, 3.54, 15.75], [-11.5, 1.34, 16.24], [-10.06, 2.2, 17.1], [-11.5, 3.06, 17.95], [-10.06, 0.86, 18.44], [-11.5, 0.0, 19.3], [-10.06, 3.55, 20.17], [-11.5, 1.34, 20.68], [-10.06, 2.21, 21.48], [-11.5, 3.12, 22.34], [-10.06, 1.01, 22.93], [-11.5, 4.34, 23.68], [-10.06, 3.84, 24.68], [-8.63, 1.6, 7.33], [-7.19, 2.12, 8.3], [-8.63, 3.2, 9.07], [-7.19, 0.92, 9.68], [-8.63, 0.0, 10.5], [-7.19, 3.54, 11.34], [-8.63, 1.34, 11.85], [-7.19, 2.2, 12.7], [-8.63, 3.06, 13.55], [-7.19, 0.86, 14.04], [-8.63, 0.0, 14.9], [-7.19, 3.54, 15.75], [-8.63, 1.34, 16.24], [-7.19, 2.2, 17.1], [-8.63, 3.06, 17.95], [-7.19, 0.86, 18.44], [-8.63, 0.0, 19.3], [-7.19, 3.55, 20.17], [-8.62, 1.34, 20.67], [-7.19, 2.21, 21.49], [-8.62, 3.12, 22.33], [-7.19, 1.01, 22.95], [-8.62, 4.34, 23.67], [-7.19, 3.81, 24.69], [-5.75, 1.6, 7.33], [-4.31, 2.12, 8.3], [-5.75, 3.2, 9.07], [-4.31, 0.92, 9.68], [-5.75, 0.0, 10.5], [-4.31, 3.54, 11.34], [-5.75, 1.34, 11.85], [-4.31, 2.2, 12.7], [-5.75, 3.06, 13.55], [-4.31, 0.86, 14.04], [-5.75, 0.0, 14.9], [-4.31, 3.54, 15.75], [-5.75, 1.34, 16.24], [-4.31, 2.2, 17.1], [-5.75, 3.06, 17.95], [-4.31, 0.86, 18.44], [-5.75, 0.0, 19.3], [-4.31, 3.55, 20.17], [-5.75, 1.34, 20.68], [-4.31, 2.21, 21.5], [-5.75, 3.12, 22.34], [-4.31, 1.01, 22.94], [-5.75, 4.34, 23.69], [-4.31, 3.84, 24.72], [-2.88, 1.6, 7.33], [-1.44, 2.12, 8.3], [-2.88, 3.2, 9.07], [-1.44, 0.92, 9.68], [-2.88, 0.0, 10.5], [-1.44, 3.54, 11.34], [-2.88, 1.34, 11.85], [-1.44, 2.2, 12.7], [-2.88, 3.06, 13.55], [-1.44, 0.86, 14.04], [-2.88, 0.0, 14.9], [-1.44, 3.54, 15.75], [-2.88, 1.34, 16.24], [-1.44, 2.2, 17.1], [-2.88, 3.06, 17.95], [-1.44, 0.86, 18.44], [-2.88, 0.0, 19.3], [-1.44, 3.55, 20.17], [-2.87, 1.35, 20.68], [-1.44, 2.21, 21.5], [-2.87, 3.12, 22.35], [-1.44, 1.01, 22.95], [-2.87, 4.34, 23.69], [-1.43, 3.84, 24.72], [-0.0, 1.6, 7.33], [-12.94, 2.12, 8.3], [-14.38, 3.2, 9.07], [-12.94, 0.92, 9.68], [-14.38, 0.0, 10.5], [-12.94, 3.54, 11.34], [-0.0, 1.34, 11.85], [-12.94, 2.2, 12.7], [0.0, 3.06, 13.55], [-12.94, 0.86, 14.04], [0.0, 0.0, 14.9], [-12.94, 3.54, 15.75], [0.0, 1.34, 16.24], [-12.94, 2.2, 17.1], [0.0, 3.06, 17.95], [-12.94, 0.86, 18.44], [0.0, 0.0, 19.3], [-12.94, 3.55, 20.17], [-14.38, 1.35, 20.68], [-12.94, 2.21, 21.49], [-14.38, 3.12, 22.35], [-12.94, 1.01, 22.95], [-14.37, 4.34, 23.7], [-12.92, 3.81, 24.7], [-3.88, 0.78, 40.67], [-2.72, 2.98, 39.15], [-1.61, 0.78, 36.77], [-0.46, 2.98, 35.26], [-2.83, 2.98, 32.95], [-1.67, 0.78, 31.43], [-4.14, 0.78, 29.06], [-2.98, 2.98, 27.53], [-0.29, 2.98, 40.67], [-13.51, 0.78, 39.15], [-12.39, 2.98, 36.77], [-11.24, 0.78, 35.26], [-13.61, 0.78, 32.95], [-12.46, 2.98, 31.43], [-0.56, 2.99, 29.08], [-13.79, 0.79, 27.56], [-11.07, 0.78, 40.67], [-9.91, 2.98, 39.15], [-8.8, 0.78, 36.77], [-7.65, 2.98, 35.26], [-10.01, 2.98, 32.95], [-8.86, 0.77, 31.43], [-11.34, 0.76, 29.08], [-10.19, 2.96, 27.54], [-7.47, 2.98, 40.67], [-6.32, 0.78, 39.15], [-5.2, 2.98, 36.77], [-4.06, 0.78, 35.26], [-6.42, 0.78, 32.95], [-5.27, 2.98, 31.43], [-7.74, 2.99, 29.06], [-6.57, 0.79, 27.54]], "relaxed_positions_A": [[-11.5, 1.6, 7.33], [-10.06, 2.12, 8.3], [-11.5, 3.2, 9.07], [-10.06, 0.92, 9.68], [-11.5, 0.0, 10.5], [-10.06, 3.54, 11.34], [-11.5, 1.34, 11.85], [-10.06, 2.2, 12.7], [-11.5, 3.06, 13.55], [-10.06, 0.86, 14.04], [-11.5, 0.0, 14.9], [-10.06, 3.54, 15.75], [-11.5, 1.34, 16.24], [-10.06, 2.2, 17.1], [-11.5, 3.06, 17.95], [-10.06, 0.86, 18.44], [-11.5, 0.0, 19.3], [-10.06, 3.54, 20.15], [-11.51, 1.34, 20.66], [-10.07, 2.2, 21.49], [-11.5, 3.12, 22.32], [-10.06, 1.0, 22.92], [-11.5, 4.33, 23.68], [-10.06, 3.82, 24.68], [-8.63, 1.6, 7.33], [-7.19, 2.12, 8.3], [-8.63, 3.2, 9.07], [-7.19, 0.92, 9.68], [-8.63, 0.0, 10.5], [-7.19, 3.54, 11.34], [-8.63, 1.34, 11.85], [-7.19, 2.2, 12.7], [-8.63, 3.06, 13.55], [-7.19, 0.86, 14.04], [-8.63, 0.0, 14.9], [-7.19, 3.54, 15.75], [-8.63, 1.34, 16.24], [-7.19, 2.2, 17.1], [-8.63, 3.06, 17.95], [-7.19, 0.86, 18.44], [-8.63, 0.0, 19.3], [-7.19, 3.54, 20.15], [-8.63, 1.34, 20.66], [-7.19, 2.2, 21.5], [-8.63, 3.11, 22.32], [-7.19, 1.0, 22.94], [-8.62, 4.33, 23.68], [-7.2, 3.75, 24.66], [-5.75, 1.6, 7.33], [-4.31, 2.12, 8.3], [-5.75, 3.2, 9.07], [-4.31, 0.92, 9.68], [-5.75, 0.0, 10.5], [-4.31, 3.54, 11.34], [-5.75, 1.34, 11.85], [-4.31, 2.2, 12.7], [-5.75, 3.06, 13.55], [-4.31, 0.86, 14.04], [-5.75, 0.0, 14.9], [-4.31, 3.54, 15.75], [-5.75, 1.34, 16.24], [-4.31, 2.2, 17.1], [-5.75, 3.06, 17.95], [-4.31, 0.86, 18.44], [-5.75, 0.0, 19.3], [-4.31, 3.54, 20.15], [-5.75, 1.34, 20.66], [-4.31, 2.2, 21.5], [-5.75, 3.12, 22.33], [-4.32, 0.99, 22.93], [-5.76, 4.32, 23.7], [-4.31, 3.81, 24.69], [-2.88, 1.6, 7.33], [-1.44, 2.12, 8.3], [-2.88, 3.2, 9.07], [-1.44, 0.92, 9.68], [-2.88, 0.0, 10.5], [-1.44, 3.54, 11.34], [-2.88, 1.34, 11.85], [-1.44, 2.2, 12.7], [-2.88, 3.06, 13.55], [-1.44, 0.86, 14.04], [-2.88, 0.0, 14.9], [-1.44, 3.54, 15.75], [-2.88, 1.34, 16.24], [-1.44, 2.2, 17.1], [-2.88, 3.06, 17.95], [-1.44, 0.86, 18.44], [-2.88, 0.0, 19.3], [-1.44, 3.54, 20.15], [-2.87, 1.34, 20.66], [-1.43, 2.2, 21.5], [-2.87, 3.12, 22.33], [-1.43, 1.0, 22.94], [-2.87, 4.33, 23.7], [-1.44, 3.81, 24.7], [-0.0, 1.6, 7.33], [-12.94, 2.12, 8.3], [-14.38, 3.2, 9.07], [-12.94, 0.92, 9.68], [-14.38, 0.0, 10.5], [-12.94, 3.54, 11.34], [-0.0, 1.34, 11.85], [-12.94, 2.2, 12.7], [0.0, 3.06, 13.55], [-12.94, 0.86, 14.04], [0.0, 0.0, 14.9], [-12.94, 3.54, 15.75], [0.0, 1.34, 16.24], [-12.94, 2.2, 17.1], [0.0, 3.06, 17.95], [-12.94, 0.86, 18.44], [0.0, 0.0, 19.3], [-12.94, 3.55, 20.15], [-14.37, 1.34, 20.66], [-12.94, 2.2, 21.5], [-14.38, 3.12, 22.33], [-12.94, 1.0, 22.94], [-14.37, 4.32, 23.71], [-12.92, 3.76, 24.67], [-3.9, 0.75, 40.66], [-2.74, 2.95, 39.13], [-1.62, 0.75, 36.76], [-0.48, 2.95, 35.24], [-2.84, 2.95, 32.94], [-1.69, 0.75, 31.41], [-4.13, 0.73, 29.02], [-2.97, 2.92, 27.47], [-0.3, 2.95, 40.66], [-13.52, 0.75, 39.13], [-12.41, 2.95, 36.76], [-11.26, 0.75, 35.24], [-13.62, 0.75, 32.94], [-12.47, 2.95, 31.4], [-0.56, 2.97, 29.02], [-13.78, 0.78, 27.48], [-11.08, 0.75, 40.66], [-9.93, 2.95, 39.13], [-8.81, 0.75, 36.76], [-7.67, 2.95, 35.24], [-10.03, 2.95, 32.94], [-8.87, 0.75, 31.4], [-11.35, 0.7, 29.04], [-10.18, 2.89, 27.51], [-7.49, 2.95, 40.66], [-6.33, 0.75, 39.13], [-5.22, 2.95, 36.76], [-4.07, 0.75, 35.24], [-6.44, 0.75, 32.94], [-5.28, 2.95, 31.4], [-7.73, 2.98, 29.02], [-6.56, 0.79, 27.47]], "largest_force_eV_per_A": 0.131}, "notes_on_the_results": {"warnings": ["The Fermi level has reached r²SCAN's own conduction band, whose carriers hold it back, so the barriers are less sure. The edges are read just behind the relaxed atoms.", "A negative barrier's size isn't reliable, since the edges were corrected after the charge had settled, and the k-mesh misses the band's extremum. It means that there is little or no barrier, and that the other is about the gap."]}, "run_times": ["structure search with the learned potential PET-MAD and D3 (152 atoms): 518 s on 16 vCPUs (AMD EPYC).", "r²SCAN+rVV10 potentials and edges of a bulk crystal in our DFT code (6 atoms): 4 s on 16 vCPUs (AMD EPYC).", "HSE06 band edges of a bulk crystal in our DFT code (6 atoms): 5 s on 16 vCPUs (AMD EPYC).", "r²SCAN+rVV10 relaxation of a slab in our DFT code, 3 runs (32 to 152 atoms): 59 to 614 s each on 16 vCPUs (AMD EPYC).", "r²SCAN+rVV10 single point of a slab in our DFT code, 3 runs (32 to 152 atoms): 20 to 233 s each on 16 vCPUs (AMD EPYC)."]}